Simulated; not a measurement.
{"formula": "TiNb5Mn6", "space_group": "Immm", "property": "plasma frequency and Fermi velocity", "method": {"name": "r²SCAN", "program": "The DFT code and BoltzTraP2 26.3.1", "known_error": "In our tests on 28 metals, its plasma frequencies missed the measured ones by 13% in the median and were mostly too high, most of all in the magnets Fe and FeSn, at 1.7 and 2.6 times the measured."}, "notes": ["BoltzTraP2 interpolated the bands from 10774 irreducible k-points. The sums over the Fermi surface are at 300 K, without spin–orbit coupling. The plasma frequency is Drude's, unscreened. All electrons are taken to have one mean free path λ, which isn't calculated. Correlations that make electrons heavier are left out."], "values": {"plasma_frequency_eV": 4.81, "rms_fermi_velocity_1e5_m_per_s": 6.46, "resistivity_times_mean_free_path_1e-16_ohm_m2": 14.6, "lowest_plasma_frequency_eV": 4.56, "highest_plasma_frequency_eV": 4.96, "resistivity_times_mean_free_path_along_best_axis_1e-16_ohm_m2": 13.9, "resistivity_times_mean_free_path_along_worst_axis_1e-16_ohm_m2": 16.0}, "structure": {"cell": {"a": 4.294, "b": 6.072, "c": 12.882}, "sites": [["Ti", "2a", 0, 0, 0], ["Nb", "2d", 0.5, 0, 0.5], ["Nb", "4i", 0, 0, 0.3329], ["Nb", "4j", 0.5, 0, 0.1641], ["Mn", "4h", 0, 0.2501, 0.5], ["Mn", "8l", 0, 0.2499, 0.1666]], "relaxed_in": "r²SCAN", "starting_structure": "a guess, made by putting other elements into another crystal's structure, and relaxing or resizing it with learned potentials"}, "ground_state": {"method": "r²SCAN", "program": "dft", "energy_above_hull_meV_per_atom": 45, "magnetic_order": "none"}, "notes_on_the_results": {"notes": ["The plasma frequency is 4.96 eV along b, 4.89 along a and 4.56 along c, with a root mean square of 4.81. On their own k-mesh, these sums have 0.30 states per eV and atom at the Fermi level.", "The resistivity times λ is 13.9 × 10⁻¹⁶ Ω m² along b, 14.2 along a and 16.0 along c, with a harmonic mean of 14.6."]}, "run_times": {"this_property": ["r²SCAN single point with band energies, 24 runs (12 atoms, 243 k-points): from 10 s (bands at 93 k-points) to 46 s (bands at 1,015 k-points) on 16 vCPUs, summing to 10 min.", "BoltzTraP2, band interpolation and Boltzmann transport, 4 runs (12 atoms, 9 bands): from 6 s (93 irreducible k-points) to 18 s (1,331 irreducible k-points) on 4 vCPUs (AMD EPYC), summing to 39 s.", "BoltzTraP2, band interpolation and Boltzmann transport, 2 runs (12 atoms, 9 bands): 56 s (4,063 irreducible k-points) and 6.1 min (10,774 irreducible k-points) on 32 vCPUs (Intel Xeon).", "Together these used 6.6 vCPU-hours."]}}